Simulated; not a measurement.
{"formula": "Na2PbTeO6", "space_group": "Pnn2", "property": "effective masses", "method": {"name": "r²SCAN without spin–orbit coupling or phonons, as the bare bands' conductivity masses, averaged over each edge's carriers at 300 K", "program": "The DFT code and BoltzTraP2 26.3.1", "known_error": "We have no test on bands as narrow as its holes', whose masses depend strongly on the functional, and whose real carriers often hop as small polarons, while in our tests the electrons' masses of 12 semiconductors were 8% off HSE06's."}, "notes": ["A carrier's mass is the harmonic mean over directions.", "The distance to the next band is the least at one k-point, among the states within 0.1 eV of the edge.", "The remaining notes are on the crystal's structure and ground state.", "The gap in r²SCAN is typically 20 to 30% too narrow, by our tests."], "structure": {"cell": {"a": 5.479, "b": 5.527, "c": 8.688}, "sites": [["Na", "2a", 0, 0, 0], ["Na", "2b", 0, 0.5, 0.1341], ["Pb", "2a", 0, 0, 0.4166], ["Te", "2b", 0, 0.5, 0.7197], ["O", "4c", 0.1435, 0.2796, 0.5706], ["O", "4c", 0.1591, 0.3163, 0.8854], ["O", "4c", 0.2058, 0.1872, 0.2263]], "relaxed_in": "r²SCAN", "starting_structure": "a guess, made by putting other elements into another crystal's structure, and relaxing or resizing it with learned potentials"}, "values": {"electron_mass_mₑ": 0.42, "electron_masses_by_direction_mₑ": {"along c": 0.38, "along a": 0.39, "along b": 0.51}, "electron_density_of_states_mass_mₑ": 0.41, "effective_density_of_conduction_states_at_300_K_per_cm3": 6.6e+18, "conduction_bottom_at": "Γ", "distance_to_the_next_conduction_band_eV": 1.47, "hole_mass_mₑ": 4.5, "hole_masses_by_direction_mₑ": {"along c": 2.3, "along b": 6.2, "along a": 14}, "hole_density_of_states_mass_mₑ": 7.4, "effective_density_of_valence_states_at_300_K_per_cm3": 5.1e+20, "valence_top_at": "Γ", "distance_to_the_next_valence_band_eV": 0.01}, "ground_state": {"method": "r²SCAN", "program": "dft", "energy_above_hull_meV_per_atom": 0, "magnetic_order": "none"}, "run_times": {"this_property": ["r²SCAN single point with band energies, 6 runs (20 atoms, 36 k-points): from 12 s (bands at 39 k-points) to 46 s (bands at 320 k-points) on 16 vCPUs, summing to 3.1 min.", "r²SCAN single point with band energies (20 atoms, 36 k-points, bands at 1 k-point): 11 s on 4 vCPUs (Intel Xeon).", "BoltzTraP2, band interpolation and Boltzmann transport (20 atoms, 7 bands, 538 irreducible k-points): 17 s on 4 vCPUs (AMD EPYC).", "Together these used 52 vCPU-minutes."]}}